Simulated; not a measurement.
{"series": "Pairs of Mg on a site of Hf with a defect on a site of Hf in polar orthorhombic HfO2, at the charge -3", "what_changes": "the partner", "about": "These values are gathered from the members' own records, and the series may have further members that aren't given here. A pair of members is compared in the methods that have both. The methods disagree on it if two put it in opposite orders, each by more than any stated margin, and it's otherwise too close to tell if one is within that margin. Signs are counted likewise. A percentage is null where the mean size is within the margin. Agreement between methods doesn't show that they're right.", "quantities": [{"quantity": "the relaxation volume with the Fermi level tied to the valence band's edge, in Å³", "methods_and_checks": ["Plane-wave PAW DFT, from supercells' stresses, with each method on its own lattice. Against measurements, and as a share of their mean size, HSE06 missed the volumes of 12 dopants in Si, Ge, GaAs and diamond by 20% on average, the pressure shifts of 16 levels in Si, Ge, GaAs and InP by 19%, and the traceless dipoles of 6 defects in Si and diamond by 26%, with every clear sign right. Most of those levels' shifts are largely the band's own. No other host was checked, and so no oxide or nitride."], "members": [{"member": "La on a site of Hf", "note": "In the search this pair lay above its separated parts at every Fermi level, so it isn't bound, and would last only while they can't move.", "HSE06": 16.3, "DD-r²SCAN": 16.3, "r²SCAN": 16.4}, {"member": "Sc on a site of Hf", "note": "In the search this pair lay above its separated parts at every Fermi level, so it isn't bound, and would last only while they can't move.", "HSE06": 4.3, "DD-r²SCAN": 4.5, "r²SCAN": 4.4}, {"member": "Si on a site of Hf", "HSE06": 6.9, "DD-r²SCAN": 6.9, "r²SCAN": 6.8}, {"member": "Ti on a site of Hf", "note": "In the search this pair lay above its separated parts at every Fermi level, so it isn't bound, and would last only while they can't move.", "HSE06": 3.6, "DD-r²SCAN": 3.5, "r²SCAN": 3.5}, {"member": "Y on a site of Hf", "note": "In the search this pair lay above its separated parts at every Fermi level, so it isn't bound, and would last only while they can't move.", "HSE06": 10.6, "DD-r²SCAN": 10.7, "r²SCAN": 10.7}], "agreement": {"margin": 0.7, "all methods": {"on_each_member's_sign": {"agree": 5, "disagree": 0}, "on_each_pair's_order": {"agree": 9, "disagree": 0, "too_close_to_tell": 1}}, "DD-r²SCAN against HSE06": {"on_each_member's_sign": {"agree": 5, "disagree": 0}, "on_each_pair's_order": {"agree": 9, "disagree": 0, "too_close_to_tell": 1}, "mean_difference": 0.04, "mean_absolute_difference_as_percent_of_the_mean_size": 1.0, "mean_absolute_difference_in_changes_between_members_as_percent_of_their_mean_size": 2.2}, "r²SCAN against HSE06": {"on_each_member's_sign": {"agree": 5, "disagree": 0}, "on_each_pair's_order": {"agree": 9, "disagree": 0, "too_close_to_tell": 1}, "mean_difference": 0.02, "mean_absolute_difference_as_percent_of_the_mean_size": 1.2, "mean_absolute_difference_in_changes_between_members_as_percent_of_their_mean_size": 1.9}}}]}